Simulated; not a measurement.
{"material": "P6₃/mmc Zr(0001) on Fm-3m BaO(100)", "family": "metals on semiconductors and insulators", "design": {"substrate": "BaO", "film": "Zr", "fit": 1}, "method": "One abrupt interface between two stoichiometric slabs in vacuum, at 0 K, with the film strained to the substrate. Indices are on the axes of each space group's standard setting. Each crystal was relaxed beforehand in r²SCAN+rVV10 in VASP. The learned potential PET-MAD ranked its faces and endings, and with D3 chose the arrangement, and but for magnetic metals and some other magnets set the film's thinning and inner displacements and each slab's far face, which DFT holds as they are. r²SCAN+rVV10 in our DFT code (PAW, 480 eV, dipole correction) relaxed up to 6 Å on each side of the interface, and the same atoms of each slab alone, for up to three pairs of endings. The values are those of the pair with the highest work of separation less the cost of its two cuts, which is the potential's less what the bare slabs gain in DFT. Band edges are those of the unstrained bulk crystals in HSE06, plus any spin–orbit shift from r²SCAN in VASP, lined up by the atoms' potentials in each slab's middle, and followed to the interface along any field there.", "check_against_measurements": {"summary": "The barriers were compared with published measurements on 249 pairs, whatever face was measured and with a pair's two barriers related by its measured gap, and were 0.45 eV off for electrons and 0.53 for holes (root mean square), with the largest misses on wide gaps. Their differences between two substrates under one metal beat predicting none, though for electrons only narrowly without the gaps of over 5 eV, but those between two metals on one substrate didn't: they were 0.44 eV off against 0.38, though 70% of those measured at 0.2 eV or more had the right sign. The works were compared with those of 62 pairs, mostly from liquid drops on ceramics or glass and then raised by 28% (the median by which the solid metals' calculated surface energies exceed their liquids' measured surface tensions), and were 0.76 J/m² too high on average, most of all on nitrides, SiC and diamond, and their differences were worse than predicting none (1.04 against 0.54 J/m²). The dipole is unchecked. Where two metals' barriers were calculated to differ by 0.65 eV or more, the measured difference was typically a third of that, so a ranking of metals is the calculation's, and may not hold in real contacts. The 25 electron barriers that were calculated at 0.6 eV or less, with 1.5 eV or more for holes, were 0.5 eV too low on average. About a fifth of the library was added after this comparison: most of its magnets, ordered alloys and semimetals, every crystal of over 24 atoms, and those with Pr, Nd or a noble gas. Eleven electron barriers with those metals, seven of them Cr's, were then 0.77 eV off, or 0.43 without Cr on BN, which was 2.2 eV too low. Three more were stopped unfinished.", "properties": {"electron barrier": {"bar": "missed, with an error in a change of substrate of 0.63 eV, against a bar of 0.40 and 1.31 for predicting no change", "least_change_taken_as_resolved": "0.65 eV"}, "hole barrier": {"bar": "missed, with an error in a change of substrate of 0.80 eV, against a bar of 0.40 and 1.71 for predicting no change", "least_change_taken_as_resolved": "0.8 eV"}}, "failed": {"a barrier's change between two metals on one substrate": "an error of 0.44 eV, against a bar of 0.40 and 0.38 for predicting no change", "work of separation": "an error in a change of 1.04 J/m², against a bar of 0.45 and 0.54 for predicting no change"}}, "known_limit": "Against measurements of liquid metals on crystals with a gap, this method's works of separation did worse than predicting no change. They are those of ideal, clean faces, and can be many times the measured ones, above all on diamond, SiC and nitrides. Our DFT code often warns that a k-mesh, which is shifted off Γ, lacks the crystal's symmetry. For 107 bulk crystals with that warning, the HSE06 gaps were within 0.1 eV of VASP's. Its effect on the slabs is untested.", "warnings": ["Nothing tests how far the two crystals would react in time, or whether this interface could be grown. Other faces, endings or oxygen contents can give very different values."], "caution": "Some of these results are doubtful; see the notes after them.", "substrate": {"formula": "BaO", "space_group": "Fm-3m", "lattice_lengths_A": [5.516, 5.516, 5.516], "face": "(100)", "cells_in_the_ending": 1, "outer_planes_before_relaxing": "BaO, BaO at 2.8 Å", "on_the_relaxed_bare_face": "each element's outermost atom lies at a depth of 0.0 Å for Ba and 0.1 Å for O", "hse06_gap_eV": 3.23, "r2scan_rvv10_gap_without_spin_orbit_coupling_eV": 2.27, "spin_orbit_coupling_included": true, "bare_ionisation_energy_eV": 4.07, "bare_electron_affinity_eV": 0.84}, "film": {"formula": "Zr", "space_group": "P6_3/mmc", "lattice_lengths_A": [3.236, 3.236, 5.14], "face": "(0001)", "cells_in_the_ending": 1, "outer_planes_before_relaxing": "Zr, Zr at 2.6 Å", "note": "The lattice lengths are the unstrained crystal's, and the bare levels the strained film's.", "bare_work_function_eV": 4.38}, "fit": "5 cells of Zr(0001) on 3 of BaO(100), with [1-100] along [001], in 45.6 Å² and 67 atoms; the film is strained by +2.3% and −1.6% in the plane and −0.3% along its normal", "values": {"electron_barrier_eV": 0.07, "hole_barrier_eV": 3.16, "work_of_separation_J_per_m2": 1.35, "shortest_distance_across_A": 2.03, "interface_dipole_eV": 3.46}, "standard_errors": {"electron_barrier_eV": 0.2, "hole_barrier_eV": 0.2, "interface_dipole_eV": 0.2}, "definitions": {"electron_barrier_eV": "The substrate's conduction edge less the Fermi level.", "hole_barrier_eV": "The Fermi level less the substrate's valence edge.", "work_of_separation_J_per_m2": "The energy to part the interface into two relaxed slabs, with the film still strained.", "shortest_distance_across_A": "The shortest distance between an atom of the substrate and one of the film.", "interface_dipole_eV": "How far joining raises the film's levels against the substrate's, from where a common vacuum level puts them.", "standard_errors": "Rough allowances for tied endings, a field in a slab, charge in r²SCAN's bands or a semimetal's gap on the k-mesh. They aren't statistical, and leave out the method's own error."}, "search": ["the learned potential PET-MAD, with D3's dispersion, relaxed 32 placings, and has a work of separation of 1.58 J/m² for this one", "BaO ends, before relaxing and in one cell of its face, in BaO, BaO at 2.8 Å", "Zr ends, before relaxing and in one cell of its face, in Zr, Zr at 2.6 Å"], "other_endings": [], "bonding": "shortest distance across 2.03 Å (Zr–O, the film's atom first); contacts within 1.17 times their covalent radii and 0.7 Å of both atoms' shortest: Zr–O 4.4 per nm² at 2.03 Å, Zr–Ba 6.6 per nm² at 3.28–3.46 Å", "structure": {"cell_A": [[3.901, 3.901, 0.0], [-7.801, 3.901, 0.0], [0.0, 0.0, 43.2]], "symbols": "Ba O Ba O Ba O Ba O Ba O Ba O Ba O Ba O Ba O Ba O Ba O Ba O Ba O Ba O Ba O Ba O Ba O Ba O Ba O Ba O Ba O Zr Zr Zr Zr Zr Zr Zr Zr Zr Zr Zr Zr Zr Zr Zr Zr Zr Zr Zr Zr Zr Zr Zr Zr Zr", "substrate_atoms": 42, "positions_from_the_learned_potential_A": [[-3.9, 7.8, 6.66], [-1.96, 5.84, 6.8], [-1.95, 5.85, 9.39], [-0.01, 0.0, 9.34], [-3.9, 7.8, 12.17], [-1.95, 5.85, 12.17], [-1.95, 5.85, 14.93], [-3.9, 7.8, 14.93], [3.9, 3.9, 17.69], [-1.95, 5.85, 17.69], [-1.93, 5.84, 20.4], [-3.85, 7.73, 20.53], [-3.74, 3.75, 23.25], [-2.05, 5.93, 23.76], [-0.0, 3.9, 6.66], [-5.86, 5.84, 6.8], [1.95, 1.95, 9.39], [-0.01, 3.9, 9.34], [0.0, 3.9, 12.17], [-5.85, 5.85, 12.17], [-5.85, 5.85, 14.93], [0.0, 3.9, 14.93], [0.0, 3.9, 17.69], [1.95, 1.95, 17.69], [1.94, 1.97, 20.39], [0.0, 3.9, 20.55], [-0.13, 0.12, 23.21], [-5.77, 5.75, 23.76], [-3.9, 3.9, 6.66], [-1.96, 1.94, 6.8], [-1.95, 1.95, 9.39], [-3.91, 3.9, 9.34], [-3.9, 3.9, 12.17], [-1.95, 1.95, 12.17], [-1.95, 1.95, 14.93], [-3.9, 3.9, 14.93], [-3.9, 3.9, 17.69], [-1.95, 1.95, 17.69], [-1.95, 1.96, 20.39], [-3.97, 3.95, 20.56], [0.0, 3.89, 23.44], [-1.92, 1.96, 22.89], [-0.09, 3.86, 36.54], [1.69, 3.29, 34.12], [-0.08, 3.85, 31.52], [1.71, 3.2, 28.97], [-0.12, 3.81, 26.77], [-2.43, 6.2, 36.54], [-0.65, 5.63, 34.12], [-2.42, 6.19, 31.52], [-0.74, 5.64, 28.98], [-2.23, 6.11, 25.78], [-3.21, 3.08, 36.54], [-1.43, 2.51, 34.12], [-3.2, 3.07, 31.52], [-1.48, 2.44, 29.07], [-3.21, 3.09, 26.67], [-0.87, 0.74, 36.54], [-6.89, 4.07, 34.12], [-0.86, 0.73, 31.52], [-6.74, 4.05, 28.83], [-0.85, 0.73, 26.65], [-5.55, 5.42, 36.54], [-3.77, 4.85, 34.12], [-5.54, 5.41, 31.52], [-3.79, 5.0, 28.83], [-5.61, 5.59, 25.78]], "relaxed_positions_A": [[-3.9, 7.8, 6.66], [-1.96, 5.84, 6.8], [-1.95, 5.85, 9.39], [-0.01, 0.0, 9.34], [-3.9, 7.8, 12.17], [-1.95, 5.85, 12.17], [-1.95, 5.85, 14.93], [-3.9, 7.8, 14.93], [3.9, 3.9, 17.69], [-1.95, 5.85, 17.69], [-1.95, 5.84, 20.47], [-3.84, 7.73, 20.47], [-3.75, 3.73, 23.26], [-2.07, 5.96, 23.72], [-0.0, 3.9, 6.66], [-5.86, 5.84, 6.8], [1.95, 1.95, 9.39], [-0.01, 3.9, 9.34], [0.0, 3.9, 12.17], [-5.85, 5.85, 12.17], [-5.85, 5.85, 14.93], [0.0, 3.9, 14.93], [0.0, 3.9, 17.69], [1.95, 1.95, 17.69], [1.93, 1.96, 20.47], [-0.0, 3.9, 20.44], [-0.17, 0.15, 23.25], [-5.75, 5.75, 23.72], [-3.9, 3.9, 6.66], [-1.96, 1.94, 6.8], [-1.95, 1.95, 9.39], [-3.91, 3.9, 9.34], [-3.9, 3.9, 12.17], [-1.95, 1.95, 12.17], [-1.95, 1.95, 14.93], [-3.9, 3.9, 14.93], [-3.9, 3.9, 17.69], [-1.95, 1.95, 17.69], [-1.96, 1.95, 20.37], [-3.98, 3.96, 20.48], [-0.01, 3.9, 23.39], [-1.94, 1.96, 22.81], [-0.07, 3.89, 36.46], [1.72, 3.32, 34.04], [-0.05, 3.88, 31.44], [1.74, 3.17, 28.87], [-0.04, 3.89, 26.66], [-2.41, 6.23, 36.46], [-0.62, 5.66, 34.04], [-2.39, 6.22, 31.44], [-0.75, 5.63, 28.88], [-2.22, 6.09, 25.75], [-3.19, 3.11, 36.46], [-1.4, 2.54, 34.04], [-3.17, 3.1, 31.44], [-1.44, 2.45, 28.98], [-3.17, 3.09, 26.61], [-0.85, 0.77, 36.46], [-6.86, 4.1, 34.04], [-0.83, 0.76, 31.44], [-6.73, 4.03, 28.74], [-0.83, 0.77, 26.59], [-5.53, 5.45, 36.46], [-3.74, 4.88, 34.04], [-5.52, 5.44, 31.44], [-3.78, 4.98, 28.75], [-5.61, 5.61, 25.74]], "largest_force_eV_per_A": 0.039}, "notes_on_the_results": {"warnings": ["The Fermi level has reached r²SCAN's own conduction band, whose carriers hold it back, so the barriers are less sure. The edges are read just behind the relaxed atoms."]}, "run_times": ["structure search with the learned potential PET-MAD and D3 (67 atoms): 113 s on 16 vCPUs (AMD EPYC).", "r²SCAN+rVV10 potentials and edges of a bulk crystal in our DFT code (2 atoms): 4 s on 16 vCPUs (AMD EPYC).", "HSE06 band edges of a bulk crystal in our DFT code (2 atoms): 5 s on 16 vCPUs (AMD EPYC).", "r²SCAN+rVV10 relaxation of a slab in our DFT code (67 atoms): 774 s on 16 vCPUs (AMD EPYC).", "r²SCAN+rVV10 single point of a slab in our DFT code, 2 runs (42 to 67 atoms): 43 to 122 s each on 16 vCPUs (AMD EPYC).", "r²SCAN+rVV10 relaxation of a slab in our DFT code (42 atoms): 41 s on 16 vCPUs (AMD EPYC).", "r²SCAN+rVV10 relaxation of a slab in our DFT code (25 atoms): 52 s on 16 vCPUs (Intel Xeon).", "r²SCAN+rVV10 single point of a slab in our DFT code (25 atoms): 81 s on 16 vCPUs (Intel Xeon)."]}